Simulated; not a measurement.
{"series": "Wet etching by F⁻ with NH₄⁺, with 3 further water molecules: Si–Si bonds of a centre with OH in cages cut from silicon", "what_changes": "the site", "about": "These values are gathered from the members' own records, and the series may have further members that aren't given here. A pair of members is compared in the methods that have both. The methods disagree on it if two put it in opposite orders, each by more than any stated margin, and it's otherwise too close to tell if one is within that margin. Signs are counted likewise. A percentage is null where the mean size is within the margin. Agreement between methods doesn't show that they're right.", "quantities": [{"quantity": "the free-energy barrier at 25 °C, in kJ/mol, as the largest rise from the separate reactants, their complex or an intermediate", "methods_and_checks": ["Each cluster is a free molecule, whose name gives the bond that breaks after a dash, or as atoms 1 and 2 of its SMILES, and one step's rate isn't a film's etch rate. The functionals' values are def2-TZVPD single points by PySCF 2.15.1, in SMD water unless another continuum is named, on B3LYP-D4's structures, which a learned potential proposed, and with B3LYP-D4's vibrations. Any CCSD(T) is Psi4 1.11's DLPNO, with MP2's correction to the basis limit and ωB97M-V's solvation. The separate reactants are the cluster alone, and the etchant with its waters, each at 1 mol/L but for water, which is pure. Every method's barrier is along the path whose top is the lowest found by ωB97M-V, though it may start from a minimum beside that path, and every method's highest free energy is on that same path, which needn't be the lowest by the other methods. These calculations missed their check against measurements. ωB97M-V's barriers are 13 kJ/mol (17%) off on average for molecules in water, and order 49 of 53 clearly different pairs rightly, but its differences are about as far off as the measured ones are large. Against films' etch rates it's 27 kJ/mol (30%) off for Si, Ge and their compounds, and 44 (54%) too low for metals' oxides. It orders only 24 of 35 clear pairs of films rightly, and wrongly makes nitride faster than silica in dilute HF, and Ge slower than Si in H₂O₂.", "The etchant's parts start together, and the cost of bringing them together from a dilute bath is left out."], "members": [{"member": "Si(OH)–Si at a corner of a ten-atom cage cut from silicon and capped with H, as on a (111) face", "note": "Associative. Its zero leaves out the coming together of F⁻ and NH₄⁺ from a dilute bath, whose free energy is −6 kJ/mol by ωB97M-V at 1 mol/L, from three waters round each.", "ωB97M-V": 80.1, "PBE0-D3(BJ)": 78.8, "r²SCAN-D4": 75.2, "LC-ωPBE-D3(BJ)": 102.3, "ωB97M-V in C-PCM": 72.4}, {"member": "Si(OH)₂–Si on an edge of a ten-atom cage cut from silicon and capped with H, as on a (100) face", "note": "Associative. Its zero leaves out the coming together of F⁻ and NH₄⁺ from a dilute bath, whose free energy is −6 kJ/mol by ωB97M-V at 1 mol/L, from three waters round each.", "ωB97M-V": 45.2, "PBE0-D3(BJ)": 47.2, "r²SCAN-D4": 45.6, "LC-ωPBE-D3(BJ)": 64.4, "ωB97M-V in C-PCM": 47.5}], "agreement": {"margin": 4.0, "all methods": {"on_each_member's_sign": {"agree": 2, "disagree": 0}, "on_each_pair's_order": {"agree": 1, "disagree": 0}}, "PBE0-D3(BJ) against ωB97M-V": {"on_each_member's_sign": {"agree": 2, "disagree": 0}, "on_each_pair's_order": {"agree": 1, "disagree": 0}, "mean_difference": 0.35, "mean_absolute_difference_as_percent_of_the_mean_size": 2.6, "mean_absolute_difference_in_changes_between_members_as_percent_of_their_mean_size": 9.5}, "r²SCAN-D4 against ωB97M-V": {"on_each_member's_sign": {"agree": 2, "disagree": 0}, "on_each_pair's_order": {"agree": 1, "disagree": 0}, "mean_difference": -2.25, "mean_absolute_difference_as_percent_of_the_mean_size": 4.2, "mean_absolute_difference_in_changes_between_members_as_percent_of_their_mean_size": 15.2}, "LC-ωPBE-D3(BJ) against ωB97M-V": {"on_each_member's_sign": {"agree": 2, "disagree": 0}, "on_each_pair's_order": {"agree": 1, "disagree": 0}, "mean_difference": 20.7, "mean_absolute_difference_as_percent_of_the_mean_size": 33.0, "mean_absolute_difference_in_changes_between_members_as_percent_of_their_mean_size": 8.6}, "ωB97M-V in C-PCM against ωB97M-V": {"on_each_member's_sign": {"agree": 2, "disagree": 0}, "on_each_pair's_order": {"agree": 1, "disagree": 0}, "mean_difference": -2.7, "mean_absolute_difference_as_percent_of_the_mean_size": 8.0, "mean_absolute_difference_in_changes_between_members_as_percent_of_their_mean_size": 28.7}}}, {"quantity": "the path's highest free energy above the separate reactants at 25 °C, in kJ/mol", "methods_and_checks": ["Each cluster is a free molecule, whose name gives the bond that breaks after a dash, or as atoms 1 and 2 of its SMILES, and one step's rate isn't a film's etch rate. The functionals' values are def2-TZVPD single points by PySCF 2.15.1, in SMD water unless another continuum is named, on B3LYP-D4's structures, which a learned potential proposed, and with B3LYP-D4's vibrations. Any CCSD(T) is Psi4 1.11's DLPNO, with MP2's correction to the basis limit and ωB97M-V's solvation. The separate reactants are the cluster alone, and the etchant with its waters, each at 1 mol/L but for water, which is pure. Every method's barrier is along the path whose top is the lowest found by ωB97M-V, though it may start from a minimum beside that path, and every method's highest free energy is on that same path, which needn't be the lowest by the other methods. These calculations missed their check against measurements. ωB97M-V's barriers are 13 kJ/mol (17%) off on average for molecules in water, and order 49 of 53 clearly different pairs rightly, but its differences are about as far off as the measured ones are large. Against films' etch rates it's 27 kJ/mol (30%) off for Si, Ge and their compounds, and 44 (54%) too low for metals' oxides. It orders only 24 of 35 clear pairs of films rightly, and wrongly makes nitride faster than silica in dilute HF, and Ge slower than Si in H₂O₂.", "The etchant's parts start together, and the cost of bringing them together from a dilute bath is left out."], "members": [{"member": "Si(OH)–Si at a corner of a ten-atom cage cut from silicon and capped with H, as on a (111) face", "ωB97M-V": 80.1, "PBE0-D3(BJ)": 78.8, "r²SCAN-D4": 75.2, "LC-ωPBE-D3(BJ)": 102.3, "ωB97M-V in C-PCM": 72.4}, {"member": "Si(OH)₂–Si on an edge of a ten-atom cage cut from silicon and capped with H, as on a (100) face", "ωB97M-V": 45.2, "PBE0-D3(BJ)": 47.2, "r²SCAN-D4": 45.6, "LC-ωPBE-D3(BJ)": 64.4, "ωB97M-V in C-PCM": 47.5}], "agreement": {"margin": 4.0, "all methods": {"on_each_member's_sign": {"agree": 2, "disagree": 0}, "on_each_pair's_order": {"agree": 1, "disagree": 0}}, "PBE0-D3(BJ) against ωB97M-V": {"on_each_member's_sign": {"agree": 2, "disagree": 0}, "on_each_pair's_order": {"agree": 1, "disagree": 0}, "mean_difference": 0.35, "mean_absolute_difference_as_percent_of_the_mean_size": 2.6, "mean_absolute_difference_in_changes_between_members_as_percent_of_their_mean_size": 9.5}, "r²SCAN-D4 against ωB97M-V": {"on_each_member's_sign": {"agree": 2, "disagree": 0}, "on_each_pair's_order": {"agree": 1, "disagree": 0}, "mean_difference": -2.25, "mean_absolute_difference_as_percent_of_the_mean_size": 4.2, "mean_absolute_difference_in_changes_between_members_as_percent_of_their_mean_size": 15.2}, "LC-ωPBE-D3(BJ) against ωB97M-V": {"on_each_member's_sign": {"agree": 2, "disagree": 0}, "on_each_pair's_order": {"agree": 1, "disagree": 0}, "mean_difference": 20.7, "mean_absolute_difference_as_percent_of_the_mean_size": 33.0, "mean_absolute_difference_in_changes_between_members_as_percent_of_their_mean_size": 8.6}, "ωB97M-V in C-PCM against ωB97M-V": {"on_each_member's_sign": {"agree": 2, "disagree": 0}, "on_each_pair's_order": {"agree": 1, "disagree": 0}, "mean_difference": -2.7, "mean_absolute_difference_as_percent_of_the_mean_size": 8.0, "mean_absolute_difference_in_changes_between_members_as_percent_of_their_mean_size": 28.7}}}]}